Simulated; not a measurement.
{"subject": "Diffusion of Zn along the Σ9 (221)[1-10] symmetric tilt boundary of Rh (fcc)", "series": ["Solutes and the host's own atoms diffusing along the Σ9 (221)[1-10] symmetric tilt boundary of Rh (fcc), in which the moving element changes", "Diffusion of Zn along grain boundaries of Rh (fcc), in which the boundary changes", "Diffusion of Zn along the Σ9 (221)[1-10] symmetric tilt boundary of metals, in which the host changes"], "method": "Plane-wave PAW r²SCAN, at a cutoff of 450 eV, with no spin–orbit coupling, zero-point energy, tunnelling or entropy. The periodic cell has 152 sites and one defect, 9.7 Å from its images. Its size is fixed, as are the atoms at its second boundary, 12.3 Å away. The perfect crystal's cell has 108 sites, and meshes that are about as dense. A learned potential proposed the defect's forms and the hops between them, some of several atoms at once, within about 4.5 Å of the boundary. An optimiser of ours then relaxed on r²SCAN's forces the forms that might be lowest, and the forms and saddles of the lowest routes, aiming at 0.03 eV/Å, on 4 k-points and with a Gaussian smearing of 0.25 eV. Those runs had no spin. Hops in which atoms pass from site to site in a ring round the cell were left out. Each relaxed hop was traced from end to end, in steps that move no atom by more than about 1 Å, so a short one may have no points but its ends and its top. No frequencies were calculated. Each energy is a single point on 28 k-points, with a search for lower electronic states, extrapolated from a smearing of 0.15 eV. There the program solves a few k-points and interpolates to the rest, and the search's trials take a coarser mesh. The other methods are such single points on r²SCAN's deciding structures, on 28 k-points, scaled to their own volume of Rh: PBEsol (360 eV, lengths × 0.9943) and RPBE (360 eV, lengths × 1.0142). Lengths, charges and moments are r²SCAN's. A route is a chain of hops that carries Zn on without end, at least partly along the named direction, and its migration barrier is its highest point over that defect's lowest form. A guest and its vacancy or extra atom travel together, within about half the cell's width, so routes on which they part are left out. Each activation energy counts from the lowest state in its own cell, so where the boundary binds the mover it can have a higher one than the crystal and still carry more. An activation energy adds the cost of forming that defect from the lowest state of Zn in the same cell, with the host's atoms taken from or given to the perfect crystal.", "known_errors": "In random cases without a gap, a second search, twice as hard and on another potential, changed the easiest direction's value by 0.03 eV on average (2% of the mean value), and by over 0.1 eV in 4 of 32, and the other direction's by 0.02 eV on average (1% of the mean value), and by over 0.1 eV in 3 of 32. In tests, mostly of metals' grain boundaries, a new search in a cell of about twice the area changed the easiest direction's value by 0.15 eV on average (8% of the mean value), and by over 0.1 eV in 7 of 12, and the other direction's by 0.13 eV on average (6% of the mean value), and by over 0.1 eV in 3 of 11. One ordered boundary or interface at 0 K isn't a real one, which is more disordered and has many routes.", "lab_check": "This sort missed its lab check, of activation energies in metals. Differences between guests in one metal were off by 0.41 eV, or 148% of their measured size. Differences between metals' self-diffusion were off by 0.50 eV, or 54% of their measured size. Most guests' measurements are of the triple product, which includes segregation, and were compared with the route's top over the guest in the perfect crystal. The median of three of our higher-energy boundaries stood for a polycrystal. Each was taken in its easiest direction, though a real polycrystal needs the harder ones too.", "clean_boundary": {"method": "r²SCAN", "crystal": "fcc", "sigma": 9, "disorientation_deg": 38.94, "energy_J_m2": 1.179, "excess_volume_A": 0.27, "work_of_separation_J_m2": 3.84, "roomiest_hole_radius_A": 2.08, "roomiest_hole_radius_in_the_bulk_A": 1.9, "repeat_in_coincidence_cells": 1, "found_by": "A search of 1,850 trials on interatomic potentials, ranked by the learned PET-MAD, varied the grains' slide, the boundary's number of atoms and its repeat, at the crystal's composition. r²SCAN relaxed the lowest candidates, and this is the lowest of those that ended soundly, or the simplest that ties with it."}, "in_the_perfect_crystal": [{"defect": "Zn on a site", "searched": {"PET-MAD": {"starts": 5, "forms": 1}, "r²SCAN": {"forms": 1}}, "forms": [{"form": "A", "Zn": {"neighbours_A": {"Rh": [2.69, 2.69, 2.69, 2.69, 2.69, 2.69, 2.69, 2.69, 2.69, 2.69, 2.69, 2.69]}, "next_atom_beyond_those_A": 3.79, "Voronoi_volume_A3": 13.7, "from_the_nearest_Rh_site_A": 0.0, "Bader_charge_e": 0.52}, "over_the_lowest_form_eV": {"r²SCAN": 0.0}}], "lowest_form_over_the_lowest_state_of_Zn_here_eV": {"r²SCAN": 0.0, "PBEsol": 0.0, "RPBE": 0.0}}, {"defect": "Zn in place of Rh, with one Rh vacancy", "searched": {"PET-MAD": {"starts": 20, "forms": 5, "paths": 11}, "r²SCAN": {"forms": 4, "paths": 2, "further_tops_looked_at": 2}}, "forms": [{"form": "A", "Zn": {"neighbours_A": {"Rh": [2.68, 2.68, 2.68, 2.68, 2.69, 2.69, 2.7, 2.7, 2.7, 2.7, 2.71, 2.73]}, "next_atom_beyond_those_A": 3.77, "Voronoi_volume_A3": 13.8, "from_the_nearest_Rh_site_A": 0.03, "Bader_charge_e": 0.53}, "emptiest_Rh_site_before_it_was_emptied": {"neighbours_A": {"Rh": [2.69, 2.69, 2.69, 2.69, 2.69, 2.69, 2.69, 2.69, 2.69, 2.69, 2.69, 2.69]}, "next_atom_beyond_those_A": 3.8, "Voronoi_volume_A3": 13.7}, "nearest_atom_to_that_site_now_A": 2.63, "Zn_to_that_A": 5.35, "over_the_lowest_form_eV": {"r²SCAN": 0.0}}, {"form": "B", "Zn": {"neighbours_A": {"Rh": [2.65, 2.65, 2.65, 2.65, 2.67, 2.68, 2.72, 2.72, 2.72, 2.72, 2.76]}, "next_atom_beyond_those_A": 3.7, "Voronoi_volume_A3": 14.9, "from_the_nearest_Rh_site_A": 0.08, "Bader_charge_e": 0.5}, "emptiest_Rh_site_before_it_was_emptied": {"neighbours_A": {"Rh": [2.69, 2.69, 2.69, 2.69, 2.69, 2.69, 2.69, 2.69, 2.69, 2.69, 2.69, 2.69]}, "next_atom_beyond_those_A": 3.8, "Voronoi_volume_A3": 13.7}, "nearest_atom_to_that_site_now_A": 2.61, "Zn_to_that_A": 2.61, "over_the_lowest_form_eV": {"r²SCAN": 0.01}}, {"form": "C", "Zn": {"neighbours_A": {"Rh": [2.68, 2.68, 2.68, 2.69, 2.69, 2.69, 2.69, 2.69, 2.69, 2.69, 2.71, 2.71]}, "next_atom_beyond_those_A": 3.79, "Voronoi_volume_A3": 13.8, "from_the_nearest_Rh_site_A": 0.0, "Bader_charge_e": 0.51}, "emptiest_Rh_site_before_it_was_emptied": {"neighbours_A": {"Rh": [2.69, 2.69, 2.69, 2.69, 2.69, 2.69, 2.69, 2.69, 2.69, 2.69, 2.69, 2.69]}, "next_atom_beyond_those_A": 3.8, "Voronoi_volume_A3": 13.7}, "nearest_atom_to_that_site_now_A": 2.64, "Zn_to_that_A": 4.65, "over_the_lowest_form_eV": {"r²SCAN": 0.03}}, {"form": "D", "Zn": {"neighbours_A": {"Rh": [2.68, 2.68, 2.69, 2.69, 2.69, 2.69, 2.69, 2.69, 2.69, 2.69, 2.7, 2.7]}, "next_atom_beyond_those_A": 3.79, "Voronoi_volume_A3": 13.8, "from_the_nearest_Rh_site_A": 0.0, "Bader_charge_e": 0.51}, "emptiest_Rh_site_before_it_was_emptied": {"neighbours_A": {"Rh": [2.69, 2.69, 2.69, 2.69, 2.69, 2.69, 2.69, 2.69, 2.69, 2.69, 2.69, 2.69]}, "next_atom_beyond_those_A": 3.8, "Voronoi_volume_A3": 13.7}, "nearest_atom_to_that_site_now_A": 2.64, "Zn_to_that_A": 6.01, "over_the_lowest_form_eV": {"r²SCAN": 0.07}}], "lowest_form_over_the_lowest_state_of_Zn_here_eV": {"r²SCAN": 1.78, "PBEsol": 2.0, "RPBE": 1.65}, "main_hops": [{"hop": 1, "between_forms": ["B", "B"], "atoms_that_move_A": [["Zn", 2.53]], "Zn_at_the_top": {"neighbours_A": {"Rh": [2.43, 2.43, 2.43, 2.43]}, "next_atom_beyond_those_A": 2.94, "Voronoi_volume_A3": 17.1, "Bader_charge_e": 0.53}, "top_over_its_two_ends_eV": {"r²SCAN": [0.7, 0.7]}, "top_over_the_lowest_form_eV": {"r²SCAN": 0.71}}, {"hop": 2, "between_forms": ["B", "B"], "atoms_that_move_A": [["Rh", 2.65]], "Rh_at_the_top": {"neighbours_A": {"Rh": [2.44, 2.48, 2.5, 2.85, 2.86, 2.97, 2.97], "Zn": [2.45]}, "next_atom_beyond_those_A": 3.47, "Voronoi_volume_A3": 17.2, "Bader_charge_e": -0.0}, "top_over_its_two_ends_eV": {"r²SCAN": [1.69, 1.69]}, "top_over_the_lowest_form_eV": {"r²SCAN": 1.7}}], "lowest_route_in_any_direction": {"hops_in_a_repeat": 4, "repeat_A": 2.69, "highest_hop": 2, "migration_barrier_eV": {"r²SCAN": 1.7, "PBEsol": 1.82, "RPBE": 1.59}}}, {"defect": "Zn as an interstitial, or on a site beside an interstitial Rh atom", "not_calculated": "The learned potential put this defect's forms, and any routes that it found, over 1 eV above another's."}], "at_the_boundary": [{"defect": "Zn on a site", "searched": {"PET-MAD": {"starts": 23, "forms": 7}, "r²SCAN": {"forms": 7}}, "forms": [{"form": "A", "Zn": {"height_A": 1.68, "neighbours_A": {"Rh": [2.64, 2.64, 2.64, 2.65, 2.7, 2.7, 2.71, 2.73, 2.73, 2.79, 2.79]}, "next_atom_beyond_those_A": 3.26, "Voronoi_volume_A3": 14.7, "from_the_nearest_Rh_site_A": 0.02, "Bader_charge_e": 0.48}, "over_the_lowest_form_eV": {"r²SCAN": 0.0}}, {"form": "B", "Zn": {"height_A": 3.06, "neighbours_A": {"Rh": [2.62, 2.63, 2.66, 2.66, 2.68, 2.68, 2.69, 2.69, 2.7, 2.7, 2.71, 2.71]}, "next_atom_beyond_those_A": 3.74, "Voronoi_volume_A3": 13.5, "from_the_nearest_Rh_site_A": 0.05, "Bader_charge_e": 0.51}, "over_the_lowest_form_eV": {"r²SCAN": 0.04}}, {"form": "C", "Zn": {"height_A": 1.11, "neighbours_A": {"Rh": [2.51, 2.59, 2.6, 2.68, 2.68, 2.68, 2.69, 2.69, 2.75, 2.75]}, "next_atom_beyond_those_A": 3.29, "Voronoi_volume_A3": 14.9, "from_the_nearest_Rh_site_A": 0.01, "Bader_charge_e": 0.5}, "over_the_lowest_form_eV": {"r²SCAN": 0.04}}], "lowest_form_over_the_lowest_state_of_Zn_here_eV": {"r²SCAN": 0.0, "PBEsol": 0.0, "RPBE": 0.0}}, {"defect": "Zn in place of Rh, with one Rh vacancy", "searched": {"PET-MAD": {"starts": 176, "forms": 145, "paths": 191}, "r²SCAN": {"forms": 11, "paths": 11, "further_tops_looked_at": 6}}, "forms": [{"form": "A", "Zn": {"height_A": 0.11, "neighbours_A": {"Rh": [2.73, 2.73, 2.77, 2.77, 2.84, 2.88, 2.88, 2.88, 2.89, 3.09, 3.09]}, "next_atom_beyond_those_A": 3.45, "Voronoi_volume_A3": 18.0, "from_the_nearest_Rh_site_A": 1.1, "Bader_charge_e": 0.55}, "emptiest_Rh_site_before_it_was_emptied": {"height_A": 0.55, "neighbours_A": {"Rh": [2.49, 2.6, 2.6, 2.62, 2.64, 2.64, 2.65, 2.65, 2.69, 2.69]}, "next_atom_beyond_those_A": 3.67, "Voronoi_volume_A3": 14.1}, "nearest_atom_to_that_site_now_A": 1.55, "Zn_to_that_A": 1.55, "over_the_lowest_form_eV": {"r²SCAN": 0.0}}, {"form": "B", "Zn": {"height_A": 0.39, "neighbours_A": {"Rh": [2.58, 2.58, 2.61, 2.61, 2.72, 2.73, 2.82, 2.84, 2.84]}, "next_atom_beyond_those_A": 3.42, "Voronoi_volume_A3": 17.4, "from_the_nearest_Rh_site_A": 0.39, "Bader_charge_e": 0.5}, "emptiest_Rh_site_before_it_was_emptied": {"height_A": 1.1, "neighbours_A": {"Rh": [2.49, 2.6, 2.6, 2.67, 2.67, 2.69, 2.69, 2.69, 2.76, 2.76]}, "next_atom_beyond_those_A": 3.26, "Voronoi_volume_A3": 14.9}, "nearest_atom_to_that_site_now_A": 2.12, "Zn_to_that_A": 2.12, "over_the_lowest_form_eV": {"r²SCAN": 0.05}}, {"form": "C", "Zn": {"height_A": 1.13, "neighbours_A": {"Rh": [2.48, 2.55, 2.62, 2.63, 2.64, 2.7, 2.72, 2.77, 2.78]}, "next_atom_beyond_those_A": 3.33, "Voronoi_volume_A3": 16.1, "from_the_nearest_Rh_site_A": 0.09, "Bader_charge_e": 0.49}, "emptiest_Rh_site_before_it_was_emptied": {"height_A": 1.1, "neighbours_A": {"Rh": [2.49, 2.6, 2.6, 2.67, 2.67, 2.69, 2.69, 2.69, 2.76, 2.76]}, "next_atom_beyond_those_A": 3.26, "Voronoi_volume_A3": 14.9}, "nearest_atom_to_that_site_now_A": 2.38, "Zn_to_that_A": 2.6, "over_the_lowest_form_eV": {"r²SCAN": 0.37}}, {"form": "D", "Zn": {"height_A": 0.56, "neighbours_A": {"Rh": [2.49, 2.58, 2.6, 2.61, 2.63, 2.63, 2.64, 2.64, 2.7, 2.7]}, "next_atom_beyond_those_A": 3.66, "Voronoi_volume_A3": 13.9, "from_the_nearest_Rh_site_A": 0.02, "Bader_charge_e": 0.42}, "emptiest_Rh_site_before_it_was_emptied": {"height_A": 1.1, "neighbours_A": {"Rh": [2.49, 2.6, 2.6, 2.67, 2.67, 2.69, 2.69, 2.69, 2.76, 2.76]}, "next_atom_beyond_those_A": 3.26, "Voronoi_volume_A3": 14.9}, "nearest_atom_to_that_site_now_A": 2.36, "Zn_to_that_A": 3.66, "over_the_lowest_form_eV": {"r²SCAN": 0.42}}, {"form": "E", "Zn": {"height_A": 1.03, "neighbours_A": {"Rh": [2.53, 2.59, 2.61, 2.7, 2.71, 2.72, 2.72, 2.73, 2.73, 2.73]}, "next_atom_beyond_those_A": 3.22, "Voronoi_volume_A3": 15.1, "from_the_nearest_Rh_site_A": 0.07, "Bader_charge_e": 0.52}, "emptiest_Rh_site_before_it_was_emptied": {"height_A": 0.55, "neighbours_A": {"Rh": [2.49, 2.6, 2.6, 2.62, 2.64, 2.64, 2.65, 2.65, 2.69, 2.69]}, "next_atom_beyond_those_A": 3.67, "Voronoi_volume_A3": 14.1}, "nearest_atom_to_that_site_now_A": 1.68, "Zn_to_that_A": 4.6, "host_atoms_well_off_their_sites": 1, "over_the_lowest_form_eV": {"r²SCAN": 0.43}}, {"form": "F", "Zn": {"height_A": 1.14, "neighbours_A": {"Rh": [2.48, 2.53, 2.61, 2.63, 2.63, 2.68, 2.73, 2.76, 2.76, 2.83]}, "next_atom_beyond_those_A": 3.36, "Voronoi_volume_A3": 14.8, "from_the_nearest_Rh_site_A": 0.08, "Bader_charge_e": 0.49}, "emptiest_Rh_site_before_it_was_emptied": {"height_A": 0.55, "neighbours_A": {"Rh": [2.49, 2.6, 2.6, 2.62, 2.64, 2.64, 2.65, 2.65, 2.69, 2.69]}, "next_atom_beyond_those_A": 3.67, "Voronoi_volume_A3": 14.1}, "nearest_atom_to_that_site_now_A": 1.71, "Zn_to_that_A": 3.62, "host_atoms_well_off_their_sites": 1, "over_the_lowest_form_eV": {"r²SCAN": 0.44}}, {"form": "G", "Zn": {"height_A": 0.54, "neighbours_A": {"Rh": [2.52, 2.59, 2.6, 2.6, 2.61, 2.61, 2.63, 2.63, 2.73, 2.76]}, "next_atom_beyond_those_A": 3.63, "Voronoi_volume_A3": 14.0, "from_the_nearest_Rh_site_A": 0.01, "Bader_charge_e": 0.43}, "emptiest_Rh_site_before_it_was_emptied": {"height_A": 0.55, "neighbours_A": {"Rh": [2.49, 2.6, 2.6, 2.62, 2.64, 2.64, 2.65, 2.65, 2.69, 2.69]}, "next_atom_beyond_those_A": 3.67, "Voronoi_volume_A3": 14.1}, "nearest_atom_to_that_site_now_A": 1.69, "Zn_to_that_A": 4.39, "host_atoms_well_off_their_sites": 1, "over_the_lowest_form_eV": {"r²SCAN": 0.44}}], "lowest_form_over_the_lowest_state_of_Zn_here_eV": {"r²SCAN": 1.07, "PBEsol": 1.12, "RPBE": 0.91}, "main_hops": [{"hop": 1, "between_forms": ["C", "C"], "atoms_that_move_A": [["Zn", 2.52]], "Zn_at_the_top": {"height_A": 0.95, "neighbours_A": {"Rh": [2.42, 2.49, 2.52, 2.59, 2.6]}, "next_atom_beyond_those_A": 3.02, "Voronoi_volume_A3": 17.8, "Bader_charge_e": 0.52}, "top_over_its_two_ends_eV": {"r²SCAN": [0.28, 0.28]}, "top_over_the_lowest_form_eV": {"r²SCAN": 0.65}}, {"hop": 2, "between_forms": ["A", "G"], "atoms_that_move_A": [["Rh", 2.36], ["Zn", 1.55], ["Rh", 0.95]], "Zn_at_the_top": {"height_A": 0.36, "neighbours_A": {"Rh": [2.55, 2.57, 2.6, 2.61, 2.77, 2.78, 2.83, 2.85, 2.87, 2.89]}, "next_atom_beyond_those_A": 3.32, "Voronoi_volume_A3": 16.1, "Bader_charge_e": 0.48}, "top_over_its_two_ends_eV": {"r²SCAN": [0.88, 0.43]}, "top_over_the_lowest_form_eV": {"r²SCAN": 0.88}}, {"hop": 3, "between_forms": ["F", "E"], "atoms_that_move_A": [["Rh", 2.38], ["Rh", 1.7], ["Rh", 0.92]], "Rh_at_the_top": {"height_A": 0.36, "neighbours_A": {"Rh": [2.39, 2.49, 2.53, 2.62, 2.63, 2.64]}, "next_atom_beyond_those_A": 3.03, "Voronoi_volume_A3": 16.3, "Bader_charge_e": 0.02}, "top_over_its_two_ends_eV": {"r²SCAN": [0.6, 0.61]}, "top_over_the_lowest_form_eV": {"r²SCAN": 1.04}}, {"hop": 4, "between_forms": ["one that isn't listed", "one that isn't listed"], "atoms_that_move_A": [["Rh", 2.45], ["Rh", 0.92]], "Rh_at_the_top": {"height_A": 0.42, "neighbours_A": {"Rh": [2.43, 2.49, 2.6, 2.66, 2.71], "Zn": [2.53]}, "next_atom_beyond_those_A": 3.0, "Voronoi_volume_A3": 16.6, "Bader_charge_e": -0.04}, "top_over_the_lowest_form_eV": {"r²SCAN": 1.06}}, {"hop": 5, "between_forms": ["one that isn't listed", "F"], "atoms_that_move_A": [["Rh", 2.43], ["Rh", 1.73], ["Rh", 0.95]], "Rh_at_the_top": {"height_A": 0.42, "neighbours_A": {"Zn": [2.42], "Rh": [2.53, 2.57, 2.59, 2.62, 2.64]}, "next_atom_beyond_those_A": 2.91, "Voronoi_volume_A3": 16.5, "Bader_charge_e": -0.06}, "top_over_the_lowest_form_eV": {"r²SCAN": 1.09}}, {"hop": 6, "between_forms": ["G", "D"], "atoms_that_move_A": [["Rh", 2.39], ["Rh", 0.96]], "Rh_at_the_top": {"height_A": 0.37, "neighbours_A": {"Rh": [2.41, 2.49, 2.55, 2.61, 2.62, 2.64]}, "next_atom_beyond_those_A": 3.05, "Voronoi_volume_A3": 16.4, "Bader_charge_e": 0.02}, "top_over_its_two_ends_eV": {"r²SCAN": [0.71, 0.73]}, "top_over_the_lowest_form_eV": {"r²SCAN": 1.15}}], "lowest_route_along_[1-10]": {"hops_in_a_repeat": 9, "repeat_A": {"[1-10]": 2.69, "[11-4]": 0.0}, "highest_hop": 3, "migration_barrier_eV": {"r²SCAN": 1.04, "PBEsol": 1.14, "RPBE": 1.0}}, "lowest_route_along_[11-4]": {"hops_in_a_repeat": 18, "repeat_A": {"[1-10]": 2.69, "[11-4]": 8.06}, "highest_hop": 6, "migration_barrier_eV": {"r²SCAN": 1.15, "PBEsol": 1.24, "RPBE": 1.12}}}, {"defect": "Zn as an interstitial, or on a site beside an interstitial Rh atom", "searched": {"PET-MAD": {"starts": 140, "forms": 21, "paths": 196}, "r²SCAN": {"forms": 3, "paths": 4}}, "forms": [{"form": "A", "Zn": {"height_A": 0.49, "neighbours_A": {"Rh": [2.29, 2.35, 2.35, 2.4, 2.47, 2.47, 2.53, 2.54]}, "next_atom_beyond_those_A": 3.35, "Voronoi_volume_A3": 12.2, "from_the_nearest_Rh_site_A": 2.0, "Bader_charge_e": 0.41}, "over_the_lowest_form_eV": {"r²SCAN": 0.0}}, {"form": "B", "Zn": {"height_A": 0.54, "neighbours_A": {"Rh": [2.53, 2.53, 2.58, 2.63, 2.63, 2.65, 2.65, 2.69, 2.71, 2.79, 2.89]}, "next_atom_beyond_those_A": 3.69, "Voronoi_volume_A3": 14.0, "from_the_nearest_Rh_site_A": 0.11, "Bader_charge_e": 0.45}, "Rh_atom_farthest_off_a_site": {"height_A": 0.36, "neighbours_A": {"Rh": [2.32, 2.37, 2.37, 2.47, 2.52, 2.55, 2.58], "Zn": [2.53]}, "next_atom_beyond_those_A": 3.28, "Voronoi_volume_A3": 12.8, "from_the_nearest_Rh_site_A": 1.94}, "Zn_to_that_A": 2.53, "host_atoms_well_off_their_sites": 1, "over_the_lowest_form_eV": {"r²SCAN": 0.87}}, {"form": "C", "Zn": {"height_A": 0.65, "neighbours_A": {"Rh": [2.43, 2.45, 2.49, 2.49, 2.7, 2.71, 2.71, 2.87, 2.88]}, "next_atom_beyond_those_A": 3.14, "Voronoi_volume_A3": 14.5, "from_the_nearest_Rh_site_A": 0.36, "Bader_charge_e": 0.46}, "Rh_atom_farthest_off_a_site": {"height_A": 0.35, "neighbours_A": {"Rh": [2.35, 2.35, 2.4, 2.52, 2.52, 2.57, 2.57], "Zn": [2.43]}, "next_atom_beyond_those_A": 3.36, "Voronoi_volume_A3": 12.8, "from_the_nearest_Rh_site_A": 1.99}, "Zn_to_that_A": 2.43, "host_atoms_well_off_their_sites": 1, "over_the_lowest_form_eV": {"r²SCAN": 0.94}}], "lowest_form_over_the_lowest_state_of_Zn_here_eV": {"r²SCAN": 1.12, "PBEsol": 1.2, "RPBE": 1.13}, "main_hops": [{"hop": 1, "between_forms": ["A", "A"], "atoms_that_move_A": [["Zn", 2.68]], "Zn_at_the_top": {"height_A": 0.72, "neighbours_A": {"Rh": [2.25, 2.25, 2.36, 2.41, 2.42, 2.65, 2.65]}, "next_atom_beyond_those_A": 3.18, "Voronoi_volume_A3": 13.0, "Bader_charge_e": 0.45}, "top_over_its_two_ends_eV": {"r²SCAN": [0.81, 0.81]}, "top_over_the_lowest_form_eV": {"r²SCAN": 0.81}}, {"hop": 2, "between_forms": ["A", "B"], "atoms_that_move_A": [["Rh", 2.27], ["Zn", 2.12]], "Zn_at_the_top": {"height_A": 0.04, "neighbours_A": {"Rh": [2.36, 2.41, 2.43, 2.43, 2.46]}, "next_atom_beyond_those_A": 2.72, "Voronoi_volume_A3": 14.2, "Bader_charge_e": 0.44}, "top_over_its_two_ends_eV": {"r²SCAN": [1.65, 0.77]}, "top_over_the_lowest_form_eV": {"r²SCAN": 1.65}}, {"hop": 3, "between_forms": ["C", "B"], "atoms_that_move_A": [["Rh", 2.38], ["Rh", 2.34], ["Rh", 2.01]], "Rh_at_the_top": {"height_A": 1.82, "neighbours_A": {"Rh": [2.31, 2.47, 2.48, 2.5, 2.51, 2.73, 2.74, 2.77, 2.89], "Zn": [2.78]}, "next_atom_beyond_those_A": 3.11, "Voronoi_volume_A3": 13.2, "Bader_charge_e": -0.04}, "top_over_its_two_ends_eV": {"r²SCAN": [0.91, 0.98]}, "top_over_the_lowest_form_eV": {"r²SCAN": 1.86}}], "lowest_route_along_[1-10]": {"hops_in_a_repeat": 1, "repeat_A": {"[1-10]": 2.69, "[11-4]": 0.0}, "highest_hop": 1, "migration_barrier_eV": {"r²SCAN": 0.81, "PBEsol": 0.86, "RPBE": 0.72}}, "lowest_route_along_[11-4]": {"hops_in_a_repeat": 6, "repeat_A": {"[1-10]": 2.69, "[11-4]": 8.06}, "highest_hop": 3, "migration_barrier_eV": {"r²SCAN": 1.86, "PBEsol": 1.98, "RPBE": 1.6}}}], "result": {"in the perfect crystal": {"carried_in_r²SCAN_by": "Zn in place of Rh, with one Rh vacancy", "activation_energy_eV": {"r²SCAN": 3.48, "PBEsol": 3.81, "RPBE": 3.24}}, "along [1-10]": {"carried_in_r²SCAN_by": "Zn as an interstitial, or on a site beside an interstitial Rh atom", "activation_energy_eV": {"r²SCAN": 1.94, "PBEsol": 2.06, "RPBE": 1.86}}, "along [11-4]": {"carried_in_r²SCAN_by": "Zn in place of Rh, with one Rh vacancy", "activation_energy_eV": {"r²SCAN": 2.23, "PBEsol": 2.36, "RPBE": 2.04}}, "segregation_energy_eV_negative_if_bound": {"r²SCAN": -0.1, "PBEsol": -0.12, "RPBE": -0.11}, "easiest_top_over_the_lowest_state_in_the_perfect_crystal_eV": {"r²SCAN": 1.84, "PBEsol": 1.94, "RPBE": 1.75}, "easiest_direction_less_the_perfect_crystal_eV": {"r²SCAN": -1.54, "PBEsol": -1.76, "RPBE": -1.38}, "agreement": "The methods agree on the sign. In r²SCAN, PBEsol and RPBE the activation energy is lower along the boundary. They span 0.38 eV, or 22% of the largest.", "with_the_segregation_energy_counted": {"about": "That difference plus the segregation energy is the change in the activation energy of the flux of Zn, while it's dilute and in equilibrium with the perfect crystal. A strongly bound one soon fills its sites, and then gains less.", "easiest_direction_less_the_perfect_crystal_eV": {"r²SCAN": -1.64, "PBEsol": -1.88, "RPBE": -1.49}, "agreement": "The methods agree on the sign. In r²SCAN, PBEsol and RPBE that flux has a lower activation energy along the boundary. They span 0.39 eV, or 21% of the largest."}, "log10_rates": {"about": "The common logarithm of (kT/h) exp(−E/kT), per second, with that activation energy as E. The prefactor is assumed, and entropies and correlation are left out, so it may be off by a few powers of ten.", "at_100_C": {"easiest direction": {"r²SCAN": -13.3, "PBEsol": -14.9, "RPBE": -12.2, "spread": 2.7}, "perfect crystal": {"r²SCAN": -34.1, "PBEsol": -38.6, "RPBE": -30.9, "spread": 7.7}}, "at_400_C": {"easiest direction": {"r²SCAN": -1.4, "PBEsol": -2.3, "RPBE": -0.8, "spread": 1.5}, "perfect crystal": {"r²SCAN": -12.9, "PBEsol": -15.4, "RPBE": -11.1, "spread": 4.3}}}}, "structures": {"of": "Zn as an interstitial, or on a site beside an interstitial Rh atom, at the boundary, relaxed in r²SCAN", "cell_A": [[5.3749, 8.0623, 0.0], [-5.3749, 8.0623, 0.0], [0.0, 0.0, 24.6096]], "boundary_at_z_A": 12.3, "symbols": "Rh Rh Rh Rh Rh Rh Rh Rh Rh Rh Rh Rh Rh Rh Rh Rh Rh Rh Rh Rh Rh Rh Rh Rh Rh Rh Rh Rh Rh Rh Rh Rh Rh Rh Rh Rh Rh Rh Rh Rh Rh Rh Rh Rh Rh Rh Rh Rh Rh Rh Rh Rh Rh Rh Rh Rh Rh Rh Rh Rh Rh Rh Rh Rh Rh Rh Rh Rh Rh Rh Rh Rh Rh Rh Rh Rh Rh Rh Rh Rh Rh Rh Rh Rh Rh Rh Rh Rh Rh Rh Rh Rh Rh Rh Rh Rh Rh Rh Rh Rh Rh Rh Rh Rh Rh Rh Rh Rh Rh Rh Rh Rh Rh Rh Rh Rh Rh Rh Rh Rh Rh Rh Rh Rh Rh Rh Rh Rh Rh Rh Rh Rh Rh Rh Rh Rh Rh Rh Rh Rh Rh Rh Rh Rh Rh Rh Rh Rh Rh Rh Rh Rh Zn", "lowest_form_A": [[-2.02, 10.11, 0.55], [-0.67, 12.27, 1.1], [-2.02, 14.61, 1.68], [-0.67, 10.58, 22.92], [-2.02, 8.24, 23.51], [-0.67, 14.14, 24.06], [0.67, 2.05, 0.55], [2.02, 4.21, 1.1], [0.67, 6.54, 1.68], [2.02, 2.51, 22.92], [0.67, 0.18, 23.51], [2.02, 6.08, 24.06], [0.67, 10.11, 0.55], [2.02, 12.27, 1.1], [0.67, 14.61, 1.68], [2.02, 10.58, 22.92], [0.67, 8.24, 23.51], [2.02, 14.14, 24.06], [3.36, 10.11, 0.55], [4.7, 12.27, 1.1], [3.36, 14.61, 1.68], [4.7, 10.58, 22.92], [3.36, 8.24, 23.51], [4.7, 14.14, 24.06], [-0.67, 8.73, 2.36], [-2.02, 10.98, 3.0], [-0.67, 13.22, 3.6], [-2.02, 15.45, 4.22], [-0.67, 9.63, 4.89], [-2.02, 11.89, 5.5], [-0.67, 14.1, 6.13], [-2.02, 8.28, 6.76], [-0.67, 10.53, 7.39], [-2.01, 12.76, 8.04], [-0.67, 14.98, 8.67], [-2.02, 9.18, 9.27], [-0.67, 11.43, 9.94], [-2.02, 13.6, 10.62], [-0.67, 15.93, 11.18], [-2.02, 10.06, 11.76], [-0.68, 14.08, 12.86], [-2.0, 11.93, 13.42], [-0.68, 9.58, 14.0], [-2.02, 15.45, 14.7], [-0.67, 13.22, 15.34], [-2.01, 10.96, 15.93], [-0.67, 8.74, 16.58], [-2.01, 14.56, 17.25], [-0.68, 12.3, 17.84], [-2.02, 10.08, 18.48], [-0.67, 15.92, 19.13], [-2.02, 13.66, 19.73], [-0.67, 11.42, 20.38], [-2.02, 9.2, 21.01], [-0.67, 15.01, 21.61], [-2.02, 12.76, 22.26], [2.02, 0.67, 2.35], [0.67, 2.92, 2.99], [2.02, 5.16, 3.6], [0.67, 7.39, 4.23], [2.01, 1.57, 4.88], [0.67, 3.82, 5.48], [2.02, 6.05, 6.12], [0.67, 0.2, 6.74], [2.02, 2.46, 7.38], [0.68, 4.71, 7.99], [2.03, 6.94, 8.64], [0.68, 1.09, 9.25], [2.01, 3.36, 9.92], [0.7, 5.65, 10.51], [2.01, 7.86, 11.17], [0.69, 1.93, 11.77], [1.99, 6.0, 12.87], [0.79, 3.78, 13.63], [2.01, 1.49, 14.01], [0.68, 7.39, 14.72], [2.03, 5.17, 15.38], [0.67, 2.88, 16.01], [2.01, 0.67, 16.59], [0.67, 6.49, 17.24], [2.02, 4.23, 17.86], [0.67, 2.01, 18.5], [2.02, 7.86, 19.12], [0.67, 5.6, 19.73], [2.02, 3.36, 20.39], [0.67, 1.13, 21.02], [2.01, 6.95, 21.61], [0.67, 4.7, 22.26], [2.01, 8.73, 2.35], [0.67, 10.98, 3.0], [2.01, 13.23, 3.6], [0.67, 15.45, 4.22], [2.02, 9.63, 4.88], [0.67, 11.89, 5.5], [2.01, 14.11, 6.12], [0.67, 8.28, 6.76], [2.02, 10.52, 7.38], [0.67, 12.76, 8.04], [2.0, 15.0, 8.64], [0.68, 9.18, 9.27], [2.02, 11.43, 9.92], [0.68, 13.6, 10.62], [2.02, 15.92, 11.17], [0.68, 10.05, 11.76], [2.03, 14.07, 12.87], [0.65, 11.93, 13.42], [2.01, 9.55, 14.01], [0.67, 15.45, 14.7], [1.99, 13.23, 15.38], [0.67, 10.96, 15.93], [2.02, 8.73, 16.59], [0.66, 14.56, 17.25], [2.01, 12.3, 17.86], [0.67, 10.08, 18.48], [2.02, 15.92, 19.12], [0.67, 13.66, 19.73], [2.01, 11.42, 20.39], [0.67, 9.2, 21.01], [2.01, 15.01, 21.61], [0.67, 12.76, 22.26], [4.7, 8.72, 2.33], [3.36, 10.98, 2.99], [4.7, 13.23, 3.59], [3.36, 15.45, 4.23], [4.7, 9.62, 4.84], [3.36, 11.89, 5.48], [4.7, 14.11, 6.12], [3.36, 8.26, 6.74], [4.7, 10.48, 7.28], [3.35, 12.77, 8.0], [4.7, 15.01, 8.64], [3.35, 9.15, 9.25], [4.7, 11.33, 9.66], [3.33, 13.71, 10.51], [4.7, 15.98, 11.16], [3.33, 9.99, 11.77], [4.7, 14.27, 12.91], [3.23, 11.84, 13.64], [4.7, 9.58, 14.02], [3.34, 15.45, 14.72], [4.7, 13.2, 15.37], [3.36, 10.94, 16.01], [4.7, 8.72, 16.59], [3.36, 14.56, 17.24], [4.7, 12.29, 17.88], [3.36, 10.07, 18.5], [4.7, 15.92, 19.11], [3.36, 13.66, 19.73], [4.7, 11.42, 20.39], [3.36, 9.2, 21.02], [4.7, 15.01, 21.61], [3.36, 12.76, 22.26], [-0.68, 4.07, 11.82]], "top_of_the_easiest_route_A": [[-2.02, 10.11, 0.55], [-0.67, 12.27, 1.1], [-2.02, 14.61, 1.68], [-0.67, 10.58, 22.92], [-2.02, 8.24, 23.51], [-0.67, 14.14, 24.06], [0.67, 2.05, 0.55], [2.02, 4.21, 1.1], [0.67, 6.54, 1.68], [2.02, 2.51, 22.92], [0.67, 0.18, 23.51], [2.02, 6.08, 24.06], [0.67, 10.11, 0.55], [2.02, 12.27, 1.1], [0.67, 14.61, 1.68], [2.02, 10.58, 22.92], [0.67, 8.24, 23.51], [2.02, 14.14, 24.06], [3.36, 10.11, 0.55], [4.7, 12.27, 1.1], [3.36, 14.61, 1.68], [4.7, 10.58, 22.92], [3.36, 8.24, 23.51], [4.7, 14.14, 24.06], [-0.67, 8.74, 2.35], [-2.02, 10.99, 3.0], [-0.68, 13.23, 3.6], [-2.02, 15.46, 4.22], [-0.67, 9.64, 4.88], [-2.02, 11.9, 5.5], [-0.68, 14.12, 6.13], [-2.02, 8.3, 6.75], [-0.68, 10.54, 7.38], [-2.02, 12.78, 8.04], [-0.68, 15.0, 8.66], [-2.02, 9.19, 9.3], [-0.67, 11.45, 9.93], [-2.02, 13.61, 10.61], [-0.65, 15.9, 11.16], [-2.02, 10.12, 11.75], [-0.66, 14.05, 12.85], [-2.02, 11.92, 13.44], [-0.68, 9.54, 13.97], [-2.02, 15.42, 14.69], [-0.68, 13.19, 15.35], [-2.02, 10.93, 15.93], [-0.68, 8.72, 16.57], [-2.02, 14.53, 17.24], [-0.68, 12.28, 17.85], [-2.02, 10.06, 18.47], [-0.67, 15.9, 19.13], [-2.02, 13.65, 19.73], [-0.68, 11.41, 20.38], [-2.02, 9.19, 21.01], [-0.67, 15.0, 21.62], [-2.02, 12.76, 22.26], [2.01, 0.67, 2.35], [0.67, 2.93, 3.0], [2.02, 5.17, 3.6], [0.68, 7.4, 4.22], [2.01, 1.58, 4.88], [0.67, 3.84, 5.49], [2.02, 6.05, 6.13], [0.65, 0.24, 6.73], [2.02, 2.47, 7.38], [0.67, 4.72, 8.02], [2.02, 6.94, 8.66], [0.66, 1.12, 9.27], [2.01, 3.39, 9.93], [0.64, 5.57, 10.59], [2.0, 7.84, 11.16], [0.61, 2.03, 11.76], [2.0, 5.99, 12.85], [0.66, 3.84, 13.46], [2.01, 1.48, 13.97], [0.67, 7.36, 14.7], [2.02, 5.13, 15.35], [0.68, 2.87, 15.95], [2.02, 0.65, 16.57], [0.68, 6.48, 17.25], [2.02, 4.22, 17.85], [0.67, 2.0, 18.48], [2.02, 7.84, 19.13], [0.67, 5.59, 19.73], [2.02, 3.35, 20.38], [0.67, 1.13, 21.02], [2.01, 6.94, 21.61], [0.67, 4.7, 22.26], [2.01, 8.73, 2.34], [0.67, 10.99, 3.0], [2.01, 13.24, 3.6], [0.66, 15.46, 4.22], [2.02, 9.64, 4.85], [0.67, 11.9, 5.49], [2.01, 14.13, 6.11], [0.69, 8.3, 6.73], [2.02, 10.53, 7.34], [0.67, 12.78, 8.02], [1.96, 15.06, 8.58], [0.68, 9.18, 9.27], [1.94, 11.39, 9.78], [0.71, 13.64, 10.59], [1.98, 16.04, 11.29], [0.73, 10.09, 11.76], [2.02, 14.07, 12.87], [0.68, 11.9, 13.46], [2.0, 9.53, 14.06], [0.67, 15.42, 14.7], [2.0, 13.21, 15.4], [0.67, 10.93, 15.95], [2.01, 8.69, 16.6], [0.67, 14.54, 17.25], [2.01, 12.28, 17.88], [0.67, 10.06, 18.48], [2.02, 15.91, 19.11], [0.67, 13.65, 19.73], [2.01, 11.41, 20.39], [0.67, 9.19, 21.02], [2.01, 15.01, 21.61], [0.67, 12.76, 22.26], [4.7, 8.73, 2.34], [3.36, 10.99, 2.99], [4.7, 13.24, 3.6], [3.36, 15.46, 4.22], [4.7, 9.64, 4.85], [3.36, 11.9, 5.49], [4.71, 14.13, 6.11], [3.36, 8.28, 6.75], [4.7, 10.53, 7.34], [3.36, 12.8, 8.02], [4.76, 15.05, 8.58], [3.36, 9.18, 9.28], [4.77, 11.39, 9.79], [3.36, 14.09, 10.41], [4.74, 16.04, 11.29], [3.36, 9.83, 11.9], [4.69, 14.07, 12.87], [3.36, 11.78, 13.8], [4.71, 9.54, 14.06], [3.36, 15.43, 14.69], [4.72, 13.2, 15.4], [3.36, 10.88, 16.1], [4.71, 8.69, 16.6], [3.36, 14.54, 17.24], [4.7, 12.28, 17.88], [3.36, 10.04, 18.54], [4.7, 15.91, 19.11], [3.36, 13.65, 19.73], [4.7, 11.41, 20.39], [3.36, 9.18, 21.04], [4.7, 15.01, 21.61], [3.36, 12.76, 22.26], [-2.02, 4.11, 11.58]]}, "run_times": ["search for forms and paths on the learned potential PET-MAD, 17 runs (107 to 153 atoms): 2 to 2,204 s each on 8 vCPUs (AMD EPYC, Intel Xeon).", "search for forms and paths on the learned potential PET-MAD, 2 runs (151 to 153 atoms): 792 to 1,279 s each on 16 vCPUs (Intel Xeon).", "force constants on the learned potential PET-MAD, from which DFT's optimiser starts, 16 runs (151 to 153 atoms): 45 to 202 s each on 8 vCPUs (AMD EPYC, Intel Xeon).", "r²SCAN relaxations of forms, paths and saddles in the DFT code, 17 runs (151 to 153 atoms): 14 to 143 s each on one H100.", "r²SCAN single point, with a search for lower electronic states, in the DFT code, 29 runs (107 to 153 atoms): 33 to 75 s each on one H100.", "PBEsol stresses of the perfect crystal, for its lattice, in the DFT code (1 atoms): 6 s on 16 vCPUs (AMD EPYC).", "PBEsol single point, with a search for lower electronic states, in the DFT code, 9 runs (151 to 153 atoms): 24 to 41 s each on one H100.", "RPBE stresses of the perfect crystal, for its lattice, in the DFT code (1 atoms): 5 s on 16 vCPUs (AMD EPYC).", "RPBE single point, with a search for lower electronic states, in the DFT code, 9 runs (151 to 153 atoms): 25 to 29 s each on one H100.", "r²SCAN single point, with a search for lower electronic states, in the DFT code, 2 runs (108 to 152 atoms): 39 to 58 s each on one H200.", "PBEsol single point, with a search for lower electronic states, in the DFT code (152 atoms): 22 s on one H200.", "RPBE single point, with a search for lower electronic states, in the DFT code (152 atoms): 24 s on one H200.", "r²SCAN relaxations of forms, paths and saddles in the DFT code, 6 runs (107 to 108 atoms): 239 to 545 s each on 8 vCPUs (AMD EPYC, AMD EPYC 9755).", "PBEsol single point, with a search for lower electronic states, in the DFT code, 5 runs (107 to 108 atoms): 139 to 459 s each on 8 vCPUs (AMD EPYC, AMD EPYC 9755).", "RPBE single point, with a search for lower electronic states, in the DFT code, 5 runs (107 to 108 atoms): 259 to 448 s each on 8 vCPUs (AMD EPYC, AMD EPYC 9755)."]}